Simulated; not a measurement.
{"formula": "La5Au3Al17", "space_group": "I4mm", "property": "plasma frequency and Fermi velocity", "method": {"name": "r²SCAN", "program": "The DFT code and BoltzTraP2 26.3.1", "known_error": "In our tests on 28 metals, its plasma frequencies missed the measured ones by 13% in the median and were mostly too high, most of all in the magnets Fe and FeSn, at 1.7 and 2.6 times the measured."}, "notes": ["BoltzTraP2 interpolated the bands from 2040 irreducible k-points. The sums over the Fermi surface are at 300 K, without spin–orbit coupling. The plasma frequency is Drude's, unscreened. All electrons are taken to have one mean free path λ, which isn't calculated. Correlations that make electrons heavier are left out."], "values": {"plasma_frequency_eV": 2.08, "rms_fermi_velocity_1e5_m_per_s": 3.56, "resistivity_times_mean_free_path_1e-16_ohm_m2": 46.3, "lowest_plasma_frequency_eV": 1.67, "highest_plasma_frequency_eV": 2.26, "resistivity_times_mean_free_path_along_best_axis_1e-16_ohm_m2": 40.3, "resistivity_times_mean_free_path_along_worst_axis_1e-16_ohm_m2": 65.6}, "structure": {"cell": {"a": 4.389, "c": 54.507}, "sites": [["La", "2a", 0, 0, 0], ["La", "2a", 0, 0, 0.1965], ["La", "2a", 0, 0, 0.3978], ["La", "2a", 0, 0, 0.5984], ["La", "2a", 0, 0, 0.7957], ["Au", "2a", 0, 0, 0.1246], ["Au", "2a", 0, 0, 0.3236], ["Au", "2a", 0, 0, 0.7242], ["Al", "2a", 0, 0, 0.0788], ["Al", "2a", 0, 0, 0.2776], ["Al", "2a", 0, 0, 0.4767], ["Al", "2a", 0, 0, 0.5236], ["Al", "2a", 0, 0, 0.6783], ["Al", "2a", 0, 0, 0.8759], ["Al", "2a", 0, 0, 0.9226], ["Al", "4b", 0, 0.5, 0.0504], ["Al", "4b", 0, 0.5, 0.1489], ["Al", "4b", 0, 0.5, 0.2482], ["Al", "4b", 0, 0.5, 0.3476], ["Al", "4b", 0, 0.5, 0.4496]], "relaxed_in": "r²SCAN", "starting_structure": "a guess, made by putting other elements into another crystal's structure, and relaxing or resizing it with learned potentials"}, "ground_state": {"method": "r²SCAN", "program": "dft", "energy_above_hull_meV_per_atom": 1, "magnetic_order": "none"}, "notes_on_the_results": {"notes": ["The plasma frequency is 2.26 eV in the ab plane and 1.67 along c, with a root mean square of 2.08. On their own k-mesh, these sums have 0.28 states per eV and atom at the Fermi level.", "The resistivity times λ is 40.3 × 10⁻¹⁶ Ω m² in the ab plane and 65.6 along c, with a harmonic mean of 46.3."]}, "run_times": {"this_property": ["r²SCAN single point with band energies, 12 runs (25 atoms, 81 k-points): from 18 s (bands at 28 k-points) to 3.9 min (bands at 1,020 k-points) on 16 vCPUs (AMD EPYC), summing to 24 min.", "BoltzTraP2, band interpolation and Boltzmann transport, 6 runs (25 atoms): from 2 s (10 bands, 132 irreducible k-points) to 35 s (10 bands, 2,040 irreducible k-points) on 4 vCPUs (AMD EPYC), summing to 54 s.", "Together these used 6.4 vCPU-hours."]}}